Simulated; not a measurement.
{"formula": "Zr2Rh5Sb", "space_group": "Pbam", "property": "orbital make-up of the electronic states", "method": {"name": "r²SCAN, with Löwdin's projections of the states", "program": "our DFT code", "known_error": "In our tests on 61 crystals, our DFT code and VASP agreed within 0.05 eV on a centre and 1 point on a share nine times in ten, but another choice of orbitals often changes a share by 10 to 60% of itself, and typically moves a centre by 0.1 eV, or by 0.3 for an early metal's d and 0.7 for a metal's p."}, "notes": ["Our DFT code projects the states on free atoms' orbitals, made orthogonal by Löwdin's method, and our own script averages over energy, so counts and shares are approximate.", "A shell's centre is the mean energy of the middle 80% of its filled states, over all its element's atoms, and its marks are the means around their 10% and 90% points. Its count includes its share of the bonds, so a formally empty shell has one too.", "Energies are from the Fermi level, and states are counted down to −12 eV, or −17 for Zr 4d, Sb 5s and Sb 5p. A shell may have gaps between its marks, so its centre is a mean and needn't be a level. Weight in a distant band can pull a mark far out, and the centre too.", "Densities of states are of both spins, and are converged to about 5%, except beside narrow peaks and in dips. Those at the Fermi level are averaged over about 0.1 eV, so beside a steep edge they take in its tail.", "The rest of the states lies in shells that aren't named, such as most elements' outer s, or in no orbital, as between the atoms. Most metals' empty p shells aren't projected on, so their neighbours' counts and shares take in part of that weight.", "These states are calculated without spin–orbit coupling, which would split Sb 5p."], "caution": "The crystal's structure or ground state is in some doubt; see the notes after the results.", "values": {"filled_shells": {"Zr 4d": {"electrons_per_atom": 2.8, "centre_eV": -3.37, "lower_mark_eV": -5.4, "upper_mark_eV": -1.3}, "Rh 4d": {"electrons_per_atom": 8.4, "centre_eV": -2.88, "lower_mark_eV": -4.8, "upper_mark_eV": -1.1}, "Sb 5s": {"electrons_per_atom": 1.4, "centre_eV": -11.2, "lower_mark_eV": -11.6, "upper_mark_eV": -6.6}, "Sb 5p": {"electrons_per_atom": 3.3, "centre_eV": -5.0, "lower_mark_eV": -6.5, "upper_mark_eV": -1.7}}, "states_at_the_fermi_level_per_eV_per_atom": 0.046, "mean_states_per_eV_per_atom_in_ranges_from_the_fermi_level": {"−1.5 to 0 eV": 0.71, "−0.3 to 0 eV": 0.3, "0 to 0.3 eV": 0.031, "0 to 1.5 eV": 0.55}, "shares_at_the_fermi_level_percent": {"Rh 4d": 71, "Zr 4d": 11, "Sb 5p": 6, "Sb 5s": 1, "the rest": 10}, "states_at_the_fermi_level_per_eV_per_atom_of_its_element": {"Zr 4d": 0.019, "Rh 4d": 0.052, "Sb 5s": 0.005, "Sb 5p": 0.022}}, "structure": {"cell": {"a": 5.638, "b": 11.031, "c": 4.12}, "sites": [["Zr", "4g", 0.1765, 0.1441, 0], ["Rh", "2b", 0, 0, 0.5], ["Rh", "4g", 0.199, 0.3882, 0], ["Rh", "4h", 0.0637, 0.7467, 0.5], ["Sb", "2d", 0, 0.5, 0.5]], "relaxed_in": "r²SCAN", "starting_structure": "a guess, made by putting other elements into another crystal's structure, and relaxing or resizing it with learned potentials"}, "ground_state": {"method": "r²SCAN", "program": "our DFT code", "energy_above_hull_meV_per_atom": 0, "magnetic_order": "none"}, "notes_on_the_results": {"notes": ["Within 1.5 eV of the Fermi level the density of states, per eV and atom and averaged over about 0.1 eV, is highest (1.37) at −1.45 eV. Within 1.5 eV of the Fermi level it is lowest (0.024) at +0.10 eV.", "The remaining notes are on the crystal's structure and ground state.", "The ground state's bands, in r²SCAN, touch or overlap only slightly, and that functional can close a real gap."]}, "run_times": {"this_property": ["Our DFT code, r²SCAN single point with density of states (16 atoms, 252 k-points, 1,152-point k-mesh for the density of states): 42 s on 16 vCPUs (AMD EPYC)."]}}